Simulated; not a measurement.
{"subject": "a clean grain boundary", "material": "MoP (WC type)", "boundary": "Σ13 (31-40) twin boundary", "method": "Plane-wave PAW DFT in our DFT code, at 0 K, without vibrations or spin–orbit coupling. The cell is a periodic bicrystal of 64 atoms, with two equivalent boundaries about 13 Å apart. r²SCAN relaxed its atoms (to 0.01 eV/Å, from a shaken start in place of the program's test for saddles) and its third vector, with the other two held at r²SCAN's bulk lattice. The boundary's energy is the bicrystal's excess over the perfect crystal, on the same k-points in the plane. The work of separation is the energy to part one boundary into two faces in the same repeat, so it has no plastic work and no larger reconstruction. The faces are as the cut leaves them, and may keep part of the boundary. r²SCAN relaxed the faces on a coarser mesh, and their energy is on the bicrystal's. The values in PBEsol and RPBE are single points on r²SCAN's structures, scaled evenly to each method's own bulk volume. The bicrystal's mesh has 88 k-points, a Gaussian smearing of 0.15 eV is extrapolated to none, and the smooth cutoff's middle is 450 eV in r²SCAN, 450 eV in PBEsol and 450 eV in RPBE. The search for lower electronic states was on for these energies.", "search": "Potentials only proposed the structures. 660 trials, many with annealing, varied the grains' slide and the boundary's number of atoms, in repeats of up to 2 coincidence cells, at the crystal's own composition. Most ran on the learned potential NEP89, and the learned potential PET-MAD ranked the best. The first two searches, which were independent, ended on the same energy. r²SCAN relaxed 3 candidates, and this is the lowest that ended soundly, or the simplest within 0.003 J/m² plus 0.7% of it. The cut is the weakest that the potential found among 54 flat and wavy ones, with the two weakest compared in r²SCAN.", "lab_check": "Our energies of conducting compounds' boundaries have no lab check, as we found no usable measurement.", "our_tests": "These are of samples from all our crystals. Of 62 boundaries searched again, about three times as long and from other seeds, 4 fell by 3 to 5% in energy and no other by over 1%. In 30, grains 1.7 times as thick changed the energy by 1.3% on average (at most 6.5%), and the excess volume by 0.03 Å (10% of its mean). Relaxing 13 again, with no symmetry and the program's own tolerances and test for saddles, left 12 within 0.5%, while one grain of the other transformed. On six, VASP's r²SCAN was within 3% of our DFT code's in the work of separation, and in the energy within 4%, or 0.003 J/m² for a twin of 0.02.", "doubts": ["Its work of separation is an upper bound, as a larger repeat or a further search may find a weaker cut."], "geometry": {"relation": "The upper grain is the lower one turned by 180° about the boundary's normal.", "disorientation_deg": 27.8, "lower_grain's_directions": {"x": "[0001]", "y": "[5-720]"}, "r²SCAN_lattice_constants_A": [3.235, 3.235, 3.181], "in_series": ["twins by 180° on planes through [0001], at 32.2° (twice the plane's angle to (11-20))", "twins by 180° about the boundary's normal"]}, "boundary_energy_J_m2": {"r²SCAN": 1.245, "PBEsol": 1.214, "RPBE": 1.099}, "work_of_separation_J_m2": {"r²SCAN": 3.68, "PBEsol": 4.06, "RPBE": 3.09}, "agreement": "The methods agree on the sign of the boundary's energy, and span 12% of r²SCAN's value. The methods agree on the sign of the work of separation, and span 26% of r²SCAN's value.", "r²SCAN_plain_faces": {"about": "r²SCAN relaxed the perfect crystal's slab, 14 Å thick or more and in its smallest repeat, at the flat cut on this plane that the potential found weakest. Where the grains' planes differ, it's the mean of their two slabs. The work to those faces is the work of that cleaving less the boundary's energy.", "work_of_cleaving_the_perfect_crystal_J_m2": 4.93, "work_of_separation_to_those_faces_J_m2": 3.69}, "r²SCAN_form": {"about": "A bond joins unlike atoms within 3.07 Å, so any between like atoms go uncounted. An atom is disturbed if its nearest shells, of twelve or more atoms, lie, as a root mean square, over a tenth of the shortest bond from their places in either grain. A hole's radius is the distance from its middle to the nearest nucleus. Counts are for one boundary.", "excess_volume_A3_per_A2": 0.14, "repeat_in_coincidence_cells": 1, "repeat's_area_A2": 37.1, "the_boundary's_plane_is": "no mirror or glide plane", "disturbed_atoms_per_nm2": 43.1, "net_bonds_missing_per_nm2": 5.4, "bonds_cut_in_separation_per_nm2": 16.2, "shortest_distances_A": {"bicrystal": {"Mo–Mo": 3.03, "Mo–P": 2.3, "P–P": 2.62}, "bulk": {"Mo–Mo": 3.18, "Mo–P": 2.45, "P–P": 3.18}}, "roomiest_hole's_radius_A": {"bicrystal": 2.16, "bulk": 2.03}}, "r²SCAN_sites": {"about": "The 12 most disturbed of the boundary's unlike sites, and then the bulk's.", "columns": ["element", "height_over_the_boundary_A", "in_each_repeat", "bonds", "shortest_bond_A", "mean_bond_A", "voronoi_volume_A3", "bader_charge_e"], "rows": [["Mo", 0.4, 1, 6, 2.3, 2.46, 14.5, 0.8], ["P", 0.73, 1, 5, 2.49, 2.55, 15.6, -0.6], ["P", -0.19, 1, 5, 2.3, 2.43, 15.8, -0.74], ["Mo", -0.65, 1, 5, 2.42, 2.55, 16.2, 0.7], ["P", -1.41, 1, 6, 2.49, 2.57, 16.6, -0.82], ["P", -1.31, 1, 5, 2.3, 2.39, 13.2, -0.62], ["Mo", 1.95, 1, 5, 2.3, 2.39, 14.7, 0.77], ["Mo", 0.92, 1, 5, 2.4, 2.47, 15.7, 0.67], ["Mo", -2.31, 1, 6, 2.41, 2.49, 14.7, 0.8], ["Mo", -1.53, 1, 7, 2.42, 2.48, 13.6, 0.89], ["P", 2.23, 1, 7, 2.4, 2.52, 13.8, -0.91], ["P", 1.56, 1, 6, 2.4, 2.43, 14.3, -0.85], ["Mo", "bulk", null, 6, 2.45, 2.45, 14.4, 0.81], ["P", "bulk", null, 6, 2.45, 2.45, 14.4, -0.81]]}, "r²SCAN_other_forms": [{"repeat_in_coincidence_cells": 1, "boundary_energy_J_m2": 1.358, "excess_volume_A3_per_A2": 0.16}, {"repeat_in_coincidence_cells": 1, "boundary_energy_J_m2": 1.536, "excess_volume_A3_per_A2": 0.18}], "r²SCAN_structure": {"about": "The relaxed bicrystal, in Cartesian Å. One boundary lies at z = 12.57, and the other at about 0.", "cell": [[3.181, 0.0, 0.0], [0.0, 11.665, 0.0], [0.0, 0.0, 25.142]], "atoms": ["Mo 2.39 8.62 0.40", "P 0.80 10.60 0.73", "Mo 2.39 5.51 0.92", "P 0.80 7.25 1.56", "Mo 2.39 2.48 1.95", "P 0.80 4.28 2.23", "Mo 2.39 10.94 2.61", "P 0.80 1.06 3.08", "Mo 2.39 7.77 3.36", "P 0.80 9.57 3.86", "Mo 2.39 4.70 4.10", "P 0.80 6.45 4.68", "Mo 2.39 1.51 4.89", "P 0.80 3.33 5.37", "Mo 2.39 10.03 5.68", "P 0.80 0.18 6.19", "Mo 2.39 6.89 6.50", "P 0.80 8.69 6.99", "Mo 2.39 3.78 7.20", "P 0.80 5.54 7.79", "Mo 2.39 0.63 8.00", "P 0.80 2.46 8.47", "Mo 2.39 9.10 8.81", "P 0.80 10.89 9.24", "Mo 2.39 5.99 9.61", "P 0.80 7.76 10.15", "Mo 2.39 3.01 10.26", "Mo 2.39 11.34 11.04", "P 0.80 4.85 11.16", "P 0.80 1.50 11.26", "Mo 2.39 8.19 11.92", "P 0.80 10.02 12.38", "Mo 0.80 3.04 12.97", "P 2.39 1.07 13.30", "Mo 0.80 6.15 13.49", "P 2.39 4.42 14.13", "Mo 0.80 9.19 14.53", "P 2.39 7.39 14.80", "Mo 0.80 0.72 15.18", "P 2.39 10.60 15.65", "Mo 0.80 3.90 15.93", "P 2.39 2.10 16.44", "Mo 0.80 6.97 16.67", "P 2.39 5.21 17.25", "Mo 0.80 10.15 17.46", "P 2.39 8.34 17.94", "Mo 0.80 1.63 18.25", "P 2.39 11.49 18.76", "Mo 0.80 4.78 19.07", "P 2.39 2.98 19.56", "Mo 0.80 7.88 19.77", "P 2.39 6.12 20.36", "Mo 0.80 11.03 20.57", "P 2.39 9.21 21.04", "Mo 0.80 2.57 21.38", "P 2.39 0.78 21.81", "Mo 0.80 5.67 22.19", "P 2.39 3.91 22.72", "Mo 0.80 8.66 22.83", "Mo 0.80 0.32 23.61", "P 2.39 6.81 23.73", "P 2.39 10.17 23.83", "Mo 0.80 3.47 24.49", "P 2.39 1.65 24.95"]}, "notes_on_the_results": {"doubts": ["In r²SCAN and RPBE the cleaved cell is spin-polarised."]}, "run_times": ["search for the boundary's low forms, on the learned potential NEP89 (in LAMMPS) and the learned potential PET-MAD, 2 runs: 324 to 404 s each on 16 vCPUs (AMD EPYC, Intel Xeon).", "r²SCAN relaxation of the bulk, in our DFT code (2 atoms): 25 s on 16 vCPUs (AMD EPYC).", "r²SCAN relaxation of one form of the boundary, with single points of it and of the perfect crystal, in our DFT code, 3 runs (64 atoms): 180 to 505 s each on 16 vCPUs (AMD EPYC, AMD EPYC 9755, Intel Xeon).", "r²SCAN single points of the bicrystal and the perfect crystal, in our DFT code, 3 runs (64 atoms): 461 to 817 s each on 16 vCPUs (AMD EPYC, AMD EPYC 9755).", "search for the weakest cut, on the learned potential PET-MAD (64 atoms): 74 s on 16 vCPUs (AMD EPYC).", "r²SCAN relaxation and single point of the cleaved cell, in our DFT code, 3 runs (38 to 64 atoms): 870 to 3,552 s each on 16 vCPUs (AMD EPYC, Intel Xeon).", "PBEsol relaxation of the bulk, in our DFT code (2 atoms): 21 s on 16 vCPUs (AMD EPYC).", "PBEsol single points of the bicrystal and the perfect crystal, in our DFT code (64 atoms): 551 s on 16 vCPUs (Intel Xeon).", "PBEsol single point of the cleaved cell, in our DFT code (64 atoms): 434 s on 16 vCPUs (Intel Xeon).", "RPBE relaxation of the bulk, in our DFT code (2 atoms): 25 s on 16 vCPUs (AMD EPYC).", "RPBE single points of the bicrystal and the perfect crystal, in our DFT code (64 atoms): 499 s on 16 vCPUs (Intel Xeon).", "RPBE single point of the cleaved cell, in our DFT code (64 atoms): 261 s on 16 vCPUs (AMD EPYC).", "search for the perfect crystal's weakest flat cut, on the learned potential PET-MAD (38 atoms): 30 s on 8 vCPUs (AMD EPYC)."]}